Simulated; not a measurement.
{"material": "P6₃/mmc BN(0001) on F-43m ScAuSn(110)", "family": "junctions of semiconductors and insulators", "design": {"substrate": "ScAuSn", "film": "BN", "fit": 1}, "method": "One abrupt interface between two stoichiometric slabs in vacuum, at 0 K, with the film strained to the substrate. Indices are on the axes of each space group's standard setting. Each crystal was relaxed beforehand in r²SCAN+rVV10 in VASP. The learned potential PET-MAD ranked its faces and endings, and with D3 chose the arrangement, and but for magnetic metals and some other magnets set the film's thinning and inner displacements and each slab's far face, which DFT holds as they are. r²SCAN+rVV10 in our DFT code (PAW, 480 eV, dipole correction) relaxed up to 6 Å on each side of the interface, and the same atoms of each slab alone, for up to three pairs of endings. The values are those of the pair with the highest work of separation less the cost of its two cuts, which is the potential's less what the bare slabs gain in DFT. Band edges are those of the unstrained bulk crystals in HSE06, plus any spin–orbit shift from r²SCAN in VASP, lined up by the atoms' potentials in each slab's middle, and followed to the interface along any field there.", "check_against_measurements": {"summary": "The valence offsets were compared with published measurements on 103 pairs, whatever face was measured, and the conduction offsets on 40, many of them derived from measured gaps. They were 0.91 and 0.93 eV off (root mean square). Half of the valence offsets were within 0.38 eV, but 19 missed by over 1 eV, and the worst by 3.9 eV. Sorted afterwards, those with a face that is said to be made neutral by a partly filled plane, or with a warning of a field, did no better than predicting no change, and those with a gap of over 6 eV were about 1.2 eV off. The work and the dipole are unchecked. About a fifth of the library was added after this comparison: most of its magnets, ordered alloys and semimetals, every crystal of over 24 atoms, and those with Pr, Nd or a noble gas.", "properties": {"valence offset": {"bar": "missed, with a mean error in a change of 0.92 eV, against a bar of 0.35 and 1.76 for predicting no change", "least_change_taken_as_resolved": "0.95 eV"}, "conduction offset": {"bar": "missed, with a mean error in a change of 0.70 eV, against a bar of 0.35 and 1.42 for predicting no change", "least_change_taken_as_resolved": "0.95 eV"}}}, "known_limit": "Our DFT code often warns that a k-mesh, which is shifted off Γ, lacks the crystal's symmetry. For 107 bulk crystals with that warning, the HSE06 gaps were within 0.1 eV of VASP's. Its effect on the slabs is untested.", "warnings": ["Nothing tests how far the two crystals would react in time, or whether this interface could be grown. Other faces, endings or oxygen contents can give very different values."], "substrate": {"formula": "ScAuSn", "space_group": "F-43m", "lattice_lengths_A": [6.45, 6.45, 6.45], "face": "(110)", "cells_in_the_ending": 1, "outer_planes_before_relaxing": "ScAuSn, ScAuSn at 2.3 Å", "on_the_relaxed_bare_face": "each element's outermost atom lies at a depth of 0.0 Å for Sn, 0.3 Å for Sc and 0.3 Å for Au", "hse06_gap_eV": 0.16, "r2scan_rvv10_gap_without_spin_orbit_coupling_eV": 0.22, "spin_orbit_coupling_included": true, "bare_ionisation_energy_eV": 4.17, "bare_electron_affinity_eV": 4.01}, "film": {"formula": "BN", "space_group": "P6_3/mmc", "lattice_lengths_A": [2.502, 2.502, 6.471], "face": "(0001)", "cells_in_the_ending": 1, "outer_planes_before_relaxing": "BN, BN at 3.2 Å", "on_the_relaxed_bare_face": "each element's outermost atom lies at a depth of 0.0 Å for N and 0.0 Å for B", "note": "The lattice lengths are the unstrained crystal's, and the bare levels the strained film's.", "hse06_gap_eV": 5.52, "r2scan_rvv10_gap_without_spin_orbit_coupling_eV": 4.72, "spin_orbit_coupling_included": false, "bare_ionisation_energy_eV": 6.55, "bare_electron_affinity_eV": 1.04}, "fit": "11 cells of BN(0001) on 2 of ScAuSn(110), with [5-4-10] along [001], in 58.8 Å² and 192 atoms; the film is strained by +2.6% and −3.8% in the plane and +0.3% along its normal", "values": {"valence_offset_eV": -3.25, "conduction_offset_eV": 2.12, "work_of_separation_J_per_m2": 0.36, "shortest_distance_across_A": 3.14, "interface_dipole_eV": -0.86, "alignment": "straddling (type I), with the lower conduction edge in ScAuSn and the higher valence edge in ScAuSn"}, "standard_errors": {}, "definitions": {"valence_offset_eV": "The film's valence edge less the substrate's.", "conduction_offset_eV": "The film's conduction edge less the substrate's.", "work_of_separation_J_per_m2": "The energy to part the interface into two relaxed slabs, with the film still strained.", "shortest_distance_across_A": "The shortest distance between an atom of the substrate and one of the film.", "interface_dipole_eV": "How far joining raises the film's levels against the substrate's, from where a common vacuum level puts them."}, "search": ["the learned potential PET-MAD, with D3's dispersion, relaxed 32 placings, and has a work of separation of 0.31 J/m² for this one", "ScAuSn ends, before relaxing and in one cell of its face, in ScAuSn, ScAuSn at 2.3 Å", "BN ends, before relaxing and in one cell of its face, in BN, BN at 3.2 Å"], "other_endings": [], "bonding": "shortest distance across 3.14 Å (N–Sc, the film's atom first); contacts within 1.17 times their covalent radii and 0.7 Å of both atoms' shortest: none", "structure": {"cell_A": [[0.0, 6.45, 0.0], [-9.121, 0.0, 0.0], [0.0, 0.0, 53.76]], "symbols": "Sc Au Sn Sc Au Sn Sc Au Sn Sc Au Sn Sc Au Sn Sc Au Sn Sc Au Sn Sc Au Sn Sc Au Sn Sc Au Sn Sc Au Sn Sc Au Sn Sc Au Sn Sc Au Sn Sc Au Sn Sc Au Sn Sc Au Sn Sc Au Sn Sc Au Sn Sc Au Sn B N B N B N B N B N B N B N B N B N B N B N B N B N B N B N B N B N B N B N B N B N B N B N B N B N B N B N B N B N B N B N B N B N B N B N B N B N B N B N B N B N B N B N B N B N B N B N B N B N B N B N B N B N B N B N B N B N B N B N B N B N B N B N B N B N B N", "substrate_atoms": 60, "positions_from_the_learned_potential_A": [[-2.28, 3.28, 6.85], [-4.56, 4.96, 6.8], [-2.29, 0.13, 6.52], [-4.56, 0.0, 9.01], [-2.28, 1.58, 9.04], [-4.56, 3.2, 9.03], [-2.28, 3.22, 11.31], [-4.56, 4.84, 11.31], [-2.28, 0.0, 11.31], [-0.0, 0.0, 13.59], [-2.28, 1.61, 13.59], [-4.56, 3.22, 13.59], [-2.28, 3.22, 15.87], [-0.0, 4.84, 15.87], [-2.28, 0.0, 15.87], [-4.56, 0.0, 18.15], [-2.28, 1.61, 18.15], [-0.0, 3.22, 18.15], [-2.28, 3.22, 20.43], [-4.56, 4.84, 20.43], [-2.28, 0.0, 20.43], [-4.56, 0.0, 22.71], [-2.28, 1.61, 22.71], [-4.56, 3.22, 22.71], [-2.28, 3.22, 25.03], [-4.55, 4.82, 24.96], [-2.26, 6.42, 25.0], [-4.55, 0.04, 27.15], [-2.26, 1.66, 27.23], [-4.55, 3.29, 27.38], [-6.84, 3.28, 6.85], [-0.0, 4.96, 6.8], [-6.85, 0.13, 6.52], [-9.12, 0.0, 9.01], [-6.84, 1.58, 9.04], [-0.0, 3.2, 9.03], [-6.84, 3.22, 11.31], [0.0, 4.84, 11.31], [-6.84, 0.0, 11.31], [-4.56, 0.0, 13.59], [-6.84, 1.61, 13.59], [0.0, 3.22, 13.59], [-6.84, 3.22, 15.87], [-4.56, 4.84, 15.87], [-6.84, 0.0, 15.87], [0.0, 0.0, 18.15], [-6.84, 1.61, 18.15], [-4.56, 3.22, 18.15], [-6.84, 3.22, 20.43], [0.0, 4.84, 20.43], [-6.84, 0.0, 20.43], [0.0, 0.0, 22.71], [-6.84, 1.61, 22.71], [0.0, 3.22, 22.71], [-6.83, 3.22, 25.04], [-9.12, 4.82, 24.99], [-6.85, 6.42, 25.0], [-9.12, 6.45, 27.31], [-6.84, 1.65, 27.23], [-9.11, 3.28, 27.4], [-1.67, 1.67, 47.24], [-2.77, 0.71, 47.24], [-2.79, 0.65, 43.92], [-1.69, 1.61, 43.92], [-1.68, 1.65, 40.57], [-2.78, 0.69, 40.57], [-2.78, 0.68, 37.33], [-1.68, 1.64, 37.33], [-1.71, 1.7, 34.01], [-2.81, 0.74, 34.0], [-2.85, 0.7, 30.65], [-1.75, 1.65, 30.72], [-3.33, 3.43, 47.24], [-4.43, 2.47, 47.24], [-4.45, 2.41, 43.92], [-3.35, 3.37, 43.92], [-3.34, 3.41, 40.57], [-4.44, 2.45, 40.57], [-4.44, 2.44, 37.33], [-3.34, 3.4, 37.33], [-3.37, 3.46, 34.01], [-4.47, 2.5, 34.01], [-4.52, 2.46, 30.77], [-3.41, 3.41, 30.78], [-2.5, 5.77, 47.24], [-3.6, 4.81, 47.24], [-3.62, 4.75, 43.92], [-2.52, 5.71, 43.92], [-2.51, 5.75, 40.57], [-3.61, 4.79, 40.57], [-3.61, 4.79, 37.33], [-2.51, 5.75, 37.33], [-2.54, 5.8, 34.0], [-3.64, 4.84, 34.01], [-3.68, 4.8, 30.69], [-2.59, 5.76, 30.56], [-5.81, 2.84, 47.24], [-6.92, 1.88, 47.24], [-6.94, 1.82, 43.92], [-5.84, 2.78, 43.92], [-5.83, 2.82, 40.57], [-6.93, 1.86, 40.57], [-6.93, 1.86, 37.33], [-5.83, 2.81, 37.33], [-5.86, 2.87, 34.01], [-6.96, 1.91, 34.0], [-7.0, 1.87, 30.72], [-5.91, 2.83, 30.8], [-4.99, 5.18, 47.24], [-6.09, 4.23, 47.24], [-6.11, 4.17, 43.92], [-5.01, 5.13, 43.92], [-5.0, 5.17, 40.57], [-6.1, 4.21, 40.57], [-6.1, 4.2, 37.33], [-5.0, 5.16, 37.33], [-5.03, 5.21, 34.0], [-6.13, 4.26, 34.01], [-6.18, 4.22, 30.74], [-5.07, 5.18, 30.7], [-4.16, 1.08, 47.24], [-5.26, 0.12, 47.24], [-5.28, 0.06, 43.92], [-4.18, 1.02, 43.92], [-4.17, 1.06, 40.57], [-5.27, 0.1, 40.57], [-5.27, 0.1, 37.33], [-4.17, 1.06, 37.33], [-4.2, 1.11, 34.0], [-5.3, 0.15, 33.99], [-5.35, 0.11, 30.69], [-4.24, 1.07, 30.7], [-8.3, 2.25, 47.24], [-0.28, 1.29, 47.24], [-0.31, 1.24, 43.92], [-8.33, 2.19, 43.92], [-8.32, 2.23, 40.57], [-0.29, 1.28, 40.57], [-0.3, 1.27, 37.33], [-8.32, 2.23, 37.33], [-8.34, 2.28, 34.01], [-0.32, 1.33, 34.0], [-0.37, 1.29, 30.59], [-8.39, 2.24, 30.73], [-7.47, 4.6, 47.24], [-8.57, 3.64, 47.24], [-8.6, 3.58, 43.92], [-7.5, 4.54, 43.92], [-7.49, 4.58, 40.57], [-8.59, 3.62, 40.57], [-8.59, 3.62, 37.33], [-7.49, 4.57, 37.33], [-7.51, 4.63, 34.01], [-8.61, 3.67, 34.01], [-8.66, 3.63, 30.72], [-7.56, 4.59, 30.7], [-6.64, 0.49, 47.24], [-7.74, 5.98, 47.24], [-7.77, 5.93, 43.92], [-6.67, 0.43, 43.92], [-6.66, 0.48, 40.57], [-7.76, 5.97, 40.57], [-7.76, 5.96, 37.33], [-6.66, 0.47, 37.33], [-6.68, 0.52, 34.0], [-7.79, 6.02, 33.99], [-7.83, 5.97, 30.55], [-6.73, 0.49, 30.65], [-0.84, 4.01, 47.24], [-1.94, 3.05, 47.24], [-1.97, 2.99, 43.92], [-0.86, 3.95, 43.92], [-0.85, 3.99, 40.57], [-1.95, 3.04, 40.57], [-1.95, 3.03, 37.33], [-0.85, 3.99, 37.33], [-0.88, 4.04, 34.01], [-1.98, 3.08, 34.01], [-2.03, 3.04, 30.76], [-0.93, 4.01, 30.72], [-0.01, 6.36, 47.24], [-1.11, 5.4, 47.24], [-1.14, 5.34, 43.92], [-0.04, 6.3, 43.92], [-0.02, 6.34, 40.57], [-1.12, 5.38, 40.57], [-1.12, 5.37, 37.33], [-0.02, 6.33, 37.33], [-0.05, 6.39, 34.0], [-1.15, 5.43, 34.0], [-1.2, 5.38, 30.53], [-0.1, 6.35, 30.34]], "relaxed_positions_A": [[-2.28, 3.28, 6.85], [-4.56, 4.96, 6.8], [-2.29, 0.13, 6.52], [-4.56, 0.0, 9.01], [-2.28, 1.58, 9.04], [-4.56, 3.2, 9.03], [-2.28, 3.22, 11.31], [-4.56, 4.84, 11.31], [-2.28, 0.0, 11.31], [0.0, 0.0, 13.59], [-2.28, 1.61, 13.59], [-4.56, 3.22, 13.59], [-2.28, 3.22, 15.87], [0.0, 4.84, 15.87], [-2.28, 0.0, 15.87], [-4.56, 0.0, 18.15], [-2.28, 1.61, 18.15], [0.0, 3.22, 18.15], [-2.28, 3.22, 20.43], [-4.56, 4.84, 20.43], [-2.28, 0.0, 20.43], [-4.56, 0.0, 22.71], [-2.28, 1.61, 22.71], [-4.56, 3.22, 22.71], [-2.27, 3.23, 25.0], [-4.55, 4.85, 24.96], [-2.26, 6.41, 24.99], [-4.53, 0.01, 27.21], [-2.25, 1.65, 27.16], [-4.54, 3.3, 27.36], [-6.84, 3.28, 6.85], [-0.0, 4.96, 6.8], [-6.85, 0.13, 6.52], [-9.12, 0.0, 9.01], [-6.84, 1.58, 9.04], [-0.0, 3.2, 9.03], [-6.84, 3.22, 11.31], [0.0, 4.84, 11.31], [-6.84, 0.0, 11.31], [-4.56, 0.0, 13.59], [-6.84, 1.61, 13.59], [0.0, 3.22, 13.59], [-6.84, 3.22, 15.87], [-4.56, 4.84, 15.87], [-6.84, 0.0, 15.87], [0.0, 0.0, 18.15], [-6.84, 1.61, 18.15], [-4.56, 3.22, 18.15], [-6.84, 3.22, 20.43], [0.0, 4.84, 20.43], [-6.84, 0.0, 20.43], [0.0, 0.0, 22.71], [-6.84, 1.61, 22.71], [0.0, 3.22, 22.71], [-6.83, 3.23, 25.01], [-9.11, 4.85, 24.97], [-6.84, 6.41, 24.99], [-9.1, 6.44, 27.29], [-6.82, 1.64, 27.15], [-9.09, 3.3, 27.37], [-1.7, 1.62, 47.18], [-2.8, 0.66, 47.17], [-2.83, 0.61, 43.85], [-1.73, 1.56, 43.85], [-1.72, 1.6, 40.51], [-2.82, 0.65, 40.51], [-2.82, 0.64, 37.26], [-1.72, 1.6, 37.26], [-1.71, 1.71, 33.99], [-2.81, 0.75, 33.98], [-2.87, 0.69, 30.65], [-1.77, 1.65, 30.72], [-3.36, 3.38, 47.18], [-4.46, 2.42, 47.17], [-4.49, 2.36, 43.85], [-3.39, 3.32, 43.85], [-3.38, 3.36, 40.51], [-4.48, 2.4, 40.51], [-4.48, 2.4, 37.26], [-3.38, 3.36, 37.26], [-3.37, 3.47, 33.99], [-4.47, 2.51, 34.0], [-4.53, 2.46, 30.75], [-3.43, 3.41, 30.81], [-2.53, 5.73, 47.18], [-3.63, 4.77, 47.17], [-3.66, 4.71, 43.85], [-2.56, 5.67, 43.85], [-2.55, 5.71, 40.51], [-3.65, 4.75, 40.51], [-3.65, 4.74, 37.26], [-2.55, 5.7, 37.26], [-2.54, 5.81, 33.98], [-3.64, 4.86, 33.99], [-3.7, 4.79, 30.71], [-2.6, 5.75, 30.6], [-5.85, 2.8, 47.18], [-6.95, 1.84, 47.17], [-6.98, 1.78, 43.85], [-5.88, 2.74, 43.85], [-5.86, 2.78, 40.51], [-6.96, 1.82, 40.51], [-6.96, 1.81, 37.26], [-5.86, 2.77, 37.26], [-5.86, 2.88, 34.0], [-6.96, 1.92, 33.99], [-7.02, 1.87, 30.71], [-5.92, 2.82, 30.8], [-5.02, 5.14, 47.18], [-6.12, 4.18, 47.17], [-6.15, 4.12, 43.85], [-5.05, 5.08, 43.85], [-5.03, 5.12, 40.51], [-6.13, 4.16, 40.51], [-6.14, 4.16, 37.26], [-5.03, 5.12, 37.26], [-5.03, 5.23, 33.99], [-6.13, 4.27, 34.0], [-6.19, 4.21, 30.76], [-5.09, 5.17, 30.73], [-4.19, 1.04, 47.18], [-5.29, 0.08, 47.17], [-5.32, 0.02, 43.85], [-4.22, 0.98, 43.85], [-4.2, 1.02, 40.51], [-5.31, 0.06, 40.51], [-5.31, 0.05, 37.26], [-4.21, 1.01, 37.26], [-4.2, 1.12, 33.99], [-5.3, 0.16, 33.98], [-5.36, 0.11, 30.69], [-4.26, 1.07, 30.68], [-8.34, 2.21, 47.18], [-0.32, 1.25, 47.17], [-0.34, 1.19, 43.85], [-8.36, 2.15, 43.85], [-8.35, 2.19, 40.51], [-0.33, 1.23, 40.51], [-0.33, 1.23, 37.26], [-8.35, 2.18, 37.26], [-8.34, 2.29, 33.99], [-0.32, 1.34, 33.98], [-0.38, 1.28, 30.62], [-8.41, 2.24, 30.75], [-7.51, 4.55, 47.18], [-8.61, 3.6, 47.17], [-8.63, 3.54, 43.85], [-7.53, 4.49, 43.85], [-7.52, 4.54, 40.51], [-8.62, 3.58, 40.51], [-8.62, 3.57, 37.26], [-7.52, 4.53, 37.26], [-7.51, 4.64, 33.99], [-8.62, 3.68, 33.99], [-8.68, 3.63, 30.75], [-7.58, 4.59, 30.74], [-6.68, 0.45, 47.18], [-7.78, 5.94, 47.17], [-7.81, 5.88, 43.85], [-6.7, 0.39, 43.85], [-6.69, 0.43, 40.51], [-7.79, 5.92, 40.51], [-7.79, 5.92, 37.26], [-6.69, 0.43, 37.26], [-6.69, 0.54, 33.99], [-7.79, 6.03, 33.98], [-7.84, 5.97, 30.59], [-6.75, 0.48, 30.62], [-0.87, 3.97, 47.18], [-1.98, 3.01, 47.17], [-2.0, 2.95, 43.85], [-0.9, 3.91, 43.85], [-0.89, 3.95, 40.51], [-1.99, 2.99, 40.51], [-1.99, 2.99, 37.26], [-0.89, 3.94, 37.26], [-0.88, 4.05, 33.99], [-1.98, 3.1, 34.0], [-2.04, 3.04, 30.78], [-0.94, 4.0, 30.77], [-0.05, 6.31, 47.18], [-1.15, 5.35, 47.17], [-1.17, 5.3, 43.85], [-0.07, 6.25, 43.85], [-0.06, 6.29, 40.51], [-1.16, 5.34, 40.51], [-1.16, 5.33, 37.26], [-0.06, 6.29, 37.26], [-0.05, 6.4, 33.98], [-1.15, 5.44, 33.98], [-1.22, 5.37, 30.59], [-0.11, 6.34, 30.43]], "largest_force_eV_per_A": 0.035}, "run_times": ["structure search with the learned potential PET-MAD and D3 (192 atoms): 1,520 s on 16 vCPUs (AMD EPYC).", "r²SCAN+rVV10 potentials and edges of a bulk crystal in our DFT code, 2 runs (3 to 4 atoms): 3 to 4 s each on 16 vCPUs (AMD EPYC).", "HSE06 band edges of a bulk crystal in our DFT code, 2 runs (3 to 4 atoms): 4 to 10 s each on 16 vCPUs (AMD EPYC).", "r²SCAN+rVV10 relaxation of a slab in our DFT code, 3 runs (60 to 192 atoms): 86 to 666 s each on 16 vCPUs (AMD EPYC, Intel Xeon).", "r²SCAN+rVV10 single point of a slab in our DFT code, 3 runs (60 to 192 atoms): 23 to 251 s each on 16 vCPUs (AMD EPYC)."]}